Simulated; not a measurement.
{"formula": "Ba2Rh3IrGe4", "space_group": "P-4m2", "property": "orbital make-up of the electronic states", "method": {"name": "r²SCAN, with Löwdin's projections of the states", "program": "our DFT code", "known_error": "In our tests on 61 crystals, our DFT code and VASP agreed within 0.05 eV on a centre and 1 point on a share nine times in ten, but another choice of orbitals often changes a share by 10 to 60% of itself, and typically moves a centre by 0.1 eV, or by 0.3 for an early metal's d and 0.7 for a metal's p."}, "notes": ["Our DFT code projects the states on free atoms' orbitals, made orthogonal by Löwdin's method, and our own script averages over energy, so counts and shares are approximate.", "A shell's centre is the mean energy of the middle 80% of its filled states, over all its element's atoms, and its marks are the means around their 10% and 90% points. Its count includes its share of the bonds, so a formally empty shell has one too.", "Energies are from the Fermi level, and states are counted down to −12 eV, or −17 for Ba 5p, Ge 4s and Ge 4p. A shell may have gaps between its marks, so its centre is a mean and needn't be a level. Weight in a distant band can pull a mark far out, and the centre too.", "Densities of states are of both spins, and are converged to about 5%, except beside narrow peaks and in dips. Those at the Fermi level are averaged over about 0.1 eV, so beside a steep edge they take in its tail.", "The rest of the states lies in shells that aren't named, such as most elements' outer s, or in no orbital, as between the atoms. Most metals' empty p shells aren't projected on, so their neighbours' counts and shares take in part of that weight.", "The empty d shell of Ba is projected on for the shares, and not for the counts.", "The d shell of Ba is wide enough to take in part of the neighbours' states, so its weight at the Fermi level can be too high.", "These states are calculated without spin–orbit coupling, which would split Ba 5p and Ir 5d."], "values": {"filled_shells": {"Ba 5p": {"electrons_per_atom": 6.0, "centre_eV": -13.85, "lower_mark_eV": -14.2, "upper_mark_eV": -13.1}, "Rh 4d": {"electrons_per_atom": 8.4, "centre_eV": -2.94, "lower_mark_eV": -5.0, "upper_mark_eV": -1.4}, "Ir 5d": {"electrons_per_atom": 8.1, "centre_eV": -3.15, "lower_mark_eV": -5.4, "upper_mark_eV": -1.4}, "Ge 4s": {"electrons_per_atom": 1.6, "centre_eV": -8.99, "lower_mark_eV": -10.2, "upper_mark_eV": -3.5}, "Ge 4p": {"electrons_per_atom": 3.0, "centre_eV": -3.37, "lower_mark_eV": -5.7, "upper_mark_eV": -1.0}}, "states_at_the_fermi_level_per_eV_per_atom": 0.22, "mean_states_per_eV_per_atom_in_ranges_from_the_fermi_level": {"−1.5 to 0 eV": 0.41, "−0.3 to 0 eV": 0.23, "0 to 0.3 eV": 0.27, "0 to 1.5 eV": 0.61}, "shares_at_the_fermi_level_percent": {"Ge 4p": 35, "Rh 4d": 27, "Ba 5d": 15, "Ir 5d": 9, "Ge 4s": 6, "the rest": 8}, "states_at_the_fermi_level_per_eV_per_atom_of_its_element": {"Ba 5d": 0.16, "Rh 4d": 0.2, "Ir 5d": 0.19, "Ge 4s": 0.034, "Ge 4p": 0.19}}, "structure": {"cell": {"a": 4.188, "c": 12.175}, "sites": [["Ba", "2g", 0, 0.5, 0.2508], ["Rh", "1a", 0, 0, 0], ["Rh", "1b", 0.5, 0.5, 0], ["Rh", "1c", 0.5, 0.5, 0.5], ["Ir", "1d", 0, 0, 0.5], ["Ge", "2g", 0, 0.5, 0.603], ["Ge", "2g", 0, 0.5, 0.8985]], "relaxed_in": "r²SCAN", "starting_structure": "a guess, made by putting other elements into another crystal's structure, and relaxing or resizing it with learned potentials"}, "ground_state": {"method": "r²SCAN", "program": "our DFT code", "energy_above_hull_meV_per_atom": 0, "magnetic_order": "none"}, "notes_on_the_results": {"notes": ["Within 1.5 eV of the Fermi level the density of states, per eV and atom and averaged over about 0.1 eV, is highest (0.85) at +0.75 eV. Within 1.5 eV of the Fermi level it is lowest (0.21) at −0.05 eV."]}, "run_times": {"this_property": ["Our DFT code, r²SCAN single point with density of states, 2 runs (10 atoms, 243 k-points, 1,536-point k-mesh for the density of states): 33 to 41 s each on 16 vCPUs (AMD EPYC).", "Of these, the runs added for the analysis of the shells (methods run: r²SCAN) used 11 vCPU-minutes.", "Of these, the runs added for the analysis of the Fermi level (methods run: r²SCAN) used 8.8 vCPU-minutes.", "A calculation may also rest on runs that weren't added for it."]}}